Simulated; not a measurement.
{"subject": "Diffusion of O along the Σ5 (210)[001] symmetric tilt boundary of Ag (fcc)", "series": ["Solutes and the host's own atoms diffusing along the Σ5 (210)[001] symmetric tilt boundary of Ag (fcc), in which the moving element changes", "Diffusion of O along grain boundaries of Ag (fcc), in which the boundary changes", "Diffusion of O along the Σ5 (210)[001] symmetric tilt boundary of metals, in which the host changes"], "method": "Plane-wave PAW r²SCAN, at a cutoff of 540 eV, with no spin–orbit coupling, zero-point energy, tunnelling or entropy. The periodic cell has 116 sites and one defect, 8.2 Å from its images. Its size is fixed, as are the atoms at its second boundary, 13.6 Å away. The perfect crystal's cell has 108 sites, and meshes that are about as dense. A learned potential proposed the defect's forms and the hops between them, some of several atoms at once, within about 4.5 Å of the boundary. An optimiser of ours then relaxed on r²SCAN's forces the forms that might be lowest, and the forms and saddles of the lowest routes, aiming at 0.03 eV/Å, on 5 k-points and with a Gaussian smearing of 0.25 eV. Those runs had no spin. Hops in which atoms pass from site to site in a ring round the cell were left out. Each relaxed hop was traced from end to end, in steps that move no atom by more than about 1 Å, so a short one may have no points but its ends and its top. No frequencies were calculated. Each energy is a single point on 27 k-points, with a search for lower electronic states, extrapolated from a smearing of 0.15 eV. There the program solves a few k-points and interpolates to the rest, and the search's trials take a coarser mesh. The other methods are such single points on r²SCAN's deciding structures, on 27 k-points, scaled to their own volume of Ag: PBEsol (510 eV, lengths × 0.9869) and RPBE (510 eV, lengths × 1.0255). Lengths, charges and moments are r²SCAN's. A route is a chain of hops that carries O on without end, at least partly along the named direction, and its migration barrier is its highest point over that defect's lowest form. Each activation energy counts from the lowest state in its own cell, so where the boundary binds the mover it can have a higher one than the crystal and still carry more. An activation energy adds the cost of forming that defect from the lowest state of O in the same cell, with the host's atoms taken from or given to the perfect crystal. O was made to travel only as an interstitial.", "known_errors": "In random cases without a gap, a second search, twice as hard and on another potential, changed the easiest direction's value by 0.03 eV on average (2% of the mean value), and by over 0.1 eV in 4 of 32, and the other direction's by 0.02 eV on average (1% of the mean value), and by over 0.1 eV in 3 of 32. In tests, mostly of metals' grain boundaries, a new search in a cell of about twice the area changed the easiest direction's value by 0.15 eV on average (8% of the mean value), and by over 0.1 eV in 7 of 12, and the other direction's by 0.13 eV on average (6% of the mean value), and by over 0.1 eV in 3 of 11. One ordered boundary or interface at 0 K isn't a real one, which is more disordered and has many routes.", "lab_check": "This sort missed its lab check, of activation energies in metals. Differences between guests in one metal were off by 0.41 eV, or 148% of their measured size. Differences between metals' self-diffusion were off by 0.50 eV, or 54% of their measured size. Most guests' measurements are of the triple product, which includes segregation, and were compared with the route's top over the guest in the perfect crystal. The median of three of our higher-energy boundaries stood for a polycrystal. Each was taken in its easiest direction, though a real polycrystal needs the harder ones too.", "clean_boundary": {"method": "r²SCAN", "crystal": "fcc", "sigma": 5, "disorientation_deg": 36.87, "energy_J_m2": 0.581, "excess_volume_A": 0.32, "work_of_separation_J_m2": 1.65, "roomiest_hole_radius_A": 2.2, "roomiest_hole_radius_in_the_bulk_A": 2.05, "repeat_in_coincidence_cells": 4, "found_by": "A search of 2,314 trials on interatomic potentials, ranked by the learned PET-MAD, varied the grains' slide, the boundary's number of atoms and its repeat, at the crystal's composition. r²SCAN relaxed the lowest candidates, and this is the lowest of those that ended soundly, or the simplest that ties with it. Another form lies within 3% of its energy."}, "in_the_perfect_crystal": [{"defect": "O on a site", "searched": {"PET-MAD": {"starts": 5, "forms": 1}, "r²SCAN": {"forms": 1}}, "forms": [{"form": "A", "O": {"neighbours_A": {"Ag": [2.29, 2.29, 2.31, 2.31]}, "next_atom_beyond_those_A": 3.04, "Voronoi_volume_A3": 16.0, "from_the_nearest_Ag_site_A": 1.06, "Bader_charge_e": -0.98}, "over_the_lowest_form_eV": {"r²SCAN": 0.0}}], "lowest_form_over_the_lowest_state_of_O_here_eV": {"r²SCAN": 0.38, "PBEsol": 0.25, "RPBE": 0.27}}, {"defect": "O as an interstitial", "searched": {"PET-MAD": {"starts": 23, "forms": 2, "paths": 8}, "r²SCAN": {"forms": 2, "paths": 1}}, "forms": [{"form": "A", "O": {"neighbours_A": {"Ag": [2.24, 2.25, 2.25, 2.25, 2.25, 2.25]}, "next_atom_beyond_those_A": 3.57, "Voronoi_volume_A3": 11.3, "Bader_charge_e": -1.06}, "over_the_lowest_form_eV": {"r²SCAN": 0.0}}, {"form": "B", "O": {"neighbours_A": {"Ag": [2.11, 2.11, 2.12, 2.12]}, "next_atom_beyond_those_A": 3.41, "Voronoi_volume_A3": 13.5, "Bader_charge_e": -1.02}, "over_the_lowest_form_eV": {"r²SCAN": 0.38}}], "lowest_form_over_the_lowest_state_of_O_here_eV": {"r²SCAN": 0.0, "PBEsol": 0.0, "RPBE": 0.0}, "main_hops": [{"hop": 1, "between_forms": ["A", "B"], "atoms_that_move_A": [["O", 1.78]], "O_at_the_top": {"neighbours_A": {"Ag": [2.1, 2.1, 2.11, 2.37]}, "next_atom_beyond_those_A": 2.85, "Voronoi_volume_A3": 12.8, "Bader_charge_e": -1.02}, "top_over_its_two_ends_eV": {"r²SCAN": [0.47, 0.09]}, "top_over_the_lowest_form_eV": {"r²SCAN": 0.47}}], "lowest_route_in_any_direction": {"hops_in_a_repeat": 2, "repeat_A": 2.9, "highest_hop": 1, "migration_barrier_eV": {"r²SCAN": 0.47, "PBEsol": 0.47, "RPBE": 0.36}}}], "at_the_boundary": [{"defect": "O on a site", "searched": {"PET-MAD": {"starts": 35, "forms": 22}, "r²SCAN": {"forms": 3}}, "forms": [{"form": "A", "O": {"height_A": 0.87, "neighbours_A": {"Ag": [2.36, 2.38, 2.42, 2.45, 2.56, 2.57, 2.59]}, "next_atom_beyond_those_A": 2.97, "Voronoi_volume_A3": 13.5, "from_the_nearest_Ag_site_A": 0.33, "Bader_charge_e": -1.0}, "host_atoms_well_off_their_sites": 1, "over_the_lowest_form_eV": {"r²SCAN": 0.0}}, {"form": "B", "O": {"height_A": 2.13, "neighbours_A": {"Ag": [2.24, 2.29, 2.34, 2.34, 2.34]}, "next_atom_beyond_those_A": 2.86, "Voronoi_volume_A3": 13.7, "from_the_nearest_Ag_site_A": 0.98, "Bader_charge_e": -1.02}, "host_atoms_well_off_their_sites": 1, "over_the_lowest_form_eV": {"r²SCAN": 0.08}}], "lowest_form_over_the_lowest_state_of_O_here_eV": {"r²SCAN": 0.13, "PBEsol": 0.07, "RPBE": 0.08}}, {"defect": "O as an interstitial", "searched": {"PET-MAD": {"starts": 139, "forms": 96, "paths": 874}, "r²SCAN": {"forms": 31, "paths": 16, "further_tops_looked_at": 39}}, "forms": [{"form": "A", "O": {"height_A": 0.94, "neighbours_A": {"Ag": [2.31, 2.33, 2.34, 2.34, 2.36, 2.37]}, "next_atom_beyond_those_A": 3.01, "Voronoi_volume_A3": 12.8, "Bader_charge_e": -1.03}, "over_the_lowest_form_eV": {"r²SCAN": 0.0}}, {"form": "B", "O": {"height_A": 1.1, "neighbours_A": {"Ag": [2.3, 2.33, 2.33, 2.36, 2.46, 2.47]}, "next_atom_beyond_those_A": 3.0, "Voronoi_volume_A3": 13.0, "Bader_charge_e": -1.01}, "over_the_lowest_form_eV": {"r²SCAN": 0.0}}, {"form": "C", "O": {"height_A": 0.93, "neighbours_A": {"Ag": [2.31, 2.33, 2.33, 2.34, 2.37, 2.38]}, "next_atom_beyond_those_A": 2.99, "Voronoi_volume_A3": 12.9, "Bader_charge_e": -1.03}, "host_atoms_well_off_their_sites": 6, "over_the_lowest_form_eV": {"r²SCAN": 0.01}}, {"form": "D", "O": {"height_A": 1.1, "neighbours_A": {"Ag": [2.31, 2.33, 2.33, 2.34, 2.47, 2.48]}, "next_atom_beyond_those_A": 2.99, "Voronoi_volume_A3": 13.0, "Bader_charge_e": -1.01}, "host_atoms_well_off_their_sites": 2, "over_the_lowest_form_eV": {"r²SCAN": 0.04}}, {"form": "E", "O": {"height_A": 0.91, "neighbours_A": {"Ag": [2.28, 2.33, 2.34, 2.39, 2.39, 2.49, 2.74]}, "next_atom_beyond_those_A": 3.28, "Voronoi_volume_A3": 13.1, "Bader_charge_e": -1.02}, "over_the_lowest_form_eV": {"r²SCAN": 0.05}}, {"form": "F", "O": {"height_A": 1.15, "neighbours_A": {"Ag": [2.3, 2.32, 2.35, 2.37, 2.41, 2.42]}, "next_atom_beyond_those_A": 3.04, "Voronoi_volume_A3": 13.2, "Bader_charge_e": -1.01}, "host_atoms_well_off_their_sites": 4, "over_the_lowest_form_eV": {"r²SCAN": 0.07}}, {"form": "G", "O": {"height_A": 0.74, "neighbours_A": {"Ag": [2.25, 2.29, 2.32, 2.32, 2.47, 2.59]}, "next_atom_beyond_those_A": 3.01, "Voronoi_volume_A3": 13.2, "Bader_charge_e": -1.02}, "host_atoms_well_off_their_sites": 2, "over_the_lowest_form_eV": {"r²SCAN": 0.11}}, {"form": "H", "O": {"height_A": 0.61, "neighbours_A": {"Ag": [2.22, 2.28, 2.31, 2.32, 2.4, 2.43]}, "next_atom_beyond_those_A": 2.96, "Voronoi_volume_A3": 12.8, "Bader_charge_e": -1.03}, "host_atoms_well_off_their_sites": 7, "over_the_lowest_form_eV": {"r²SCAN": 0.12}}, {"form": "I", "O": {"height_A": 0.62, "neighbours_A": {"Ag": [2.22, 2.27, 2.31, 2.32, 2.4, 2.42]}, "next_atom_beyond_those_A": 2.95, "Voronoi_volume_A3": 12.8, "Bader_charge_e": -1.03}, "over_the_lowest_form_eV": {"r²SCAN": 0.12}}, {"form": "J", "O": {"height_A": 0.61, "neighbours_A": {"Ag": [2.22, 2.27, 2.31, 2.31, 2.39, 2.43]}, "next_atom_beyond_those_A": 2.96, "Voronoi_volume_A3": 12.8, "Bader_charge_e": -1.03}, "host_atoms_well_off_their_sites": 2, "over_the_lowest_form_eV": {"r²SCAN": 0.13}}, {"form": "K", "O": {"height_A": 0.18, "neighbours_A": {"Ag": [2.19, 2.23, 2.26, 2.32, 2.35]}, "next_atom_beyond_those_A": 2.76, "Voronoi_volume_A3": 13.3, "Bader_charge_e": -1.02}, "host_atoms_well_off_their_sites": 2, "over_the_lowest_form_eV": {"r²SCAN": 0.17}}, {"form": "L", "O": {"height_A": 0.19, "neighbours_A": {"Ag": [2.18, 2.23, 2.25, 2.29, 2.31]}, "next_atom_beyond_those_A": 2.86, "Voronoi_volume_A3": 13.6, "Bader_charge_e": -1.02}, "host_atoms_well_off_their_sites": 2, "over_the_lowest_form_eV": {"r²SCAN": 0.24}}], "lowest_form_over_the_lowest_state_of_O_here_eV": {"r²SCAN": 0.0, "PBEsol": 0.0, "RPBE": 0.0}, "main_hops": [{"hop": 1, "between_forms": ["E", "B"], "atoms_that_move_A": [["O", 1.71]], "O_at_the_top": {"height_A": 0.91, "neighbours_A": {"Ag": [2.28, 2.33, 2.34, 2.39, 2.39, 2.49, 2.74]}, "next_atom_beyond_those_A": 3.28, "Voronoi_volume_A3": 13.1, "Bader_charge_e": -1.02}, "top": "Its higher end, as no barrier was found between the two.", "top_over_its_two_ends_eV": {"r²SCAN": [0.0, 0.05]}, "top_over_the_lowest_form_eV": {"r²SCAN": 0.05}}, {"hop": 2, "between_forms": ["C", "H"], "atoms_that_move_A": [["O", 2.57]], "O_at_the_top": {"height_A": 0.44, "neighbours_A": {"Ag": [2.2, 2.22, 2.24, 2.28]}, "next_atom_beyond_those_A": 2.68, "Voronoi_volume_A3": 13.4, "Bader_charge_e": -1.01}, "top_over_its_two_ends_eV": {"r²SCAN": [0.2, 0.08]}, "top_over_the_lowest_form_eV": {"r²SCAN": 0.21}}, {"hop": 3, "between_forms": ["I", "A"], "atoms_that_move_A": [["O", 2.58]], "O_at_the_top": {"height_A": 0.44, "neighbours_A": {"Ag": [2.2, 2.22, 2.24, 2.27]}, "next_atom_beyond_those_A": 2.7, "Voronoi_volume_A3": 13.4, "Bader_charge_e": -1.02}, "top_over_its_two_ends_eV": {"r²SCAN": [0.09, 0.21]}, "top_over_the_lowest_form_eV": {"r²SCAN": 0.21}}, {"hop": 4, "between_forms": ["J", "G"], "atoms_that_move_A": [["O", 2.47], ["Ag", 1.24]], "O_at_the_top": {"height_A": 0.41, "neighbours_A": {"Ag": [2.19, 2.23, 2.25, 2.28]}, "next_atom_beyond_those_A": 2.65, "Voronoi_volume_A3": 13.4, "Bader_charge_e": -1.01}, "top_over_its_two_ends_eV": {"r²SCAN": [0.09, 0.11]}, "top_over_the_lowest_form_eV": {"r²SCAN": 0.22}}, {"hop": 5, "between_forms": ["K", "J"], "atoms_that_move_A": [["O", 1.25]], "O_at_the_top": {"height_A": 0.43, "neighbours_A": {"Ag": [2.2, 2.22, 2.25, 2.28]}, "next_atom_beyond_those_A": 2.7, "Voronoi_volume_A3": 13.3, "Bader_charge_e": -1.02}, "top_over_its_two_ends_eV": {"r²SCAN": [0.05, 0.09]}, "top_over_the_lowest_form_eV": {"r²SCAN": 0.22}}, {"hop": 6, "between_forms": ["E", "L"], "atoms_that_move_A": [["O", 2.13]], "O_at_the_top": {"height_A": 0.19, "neighbours_A": {"Ag": [2.18, 2.23, 2.25, 2.29, 2.31]}, "next_atom_beyond_those_A": 2.86, "Voronoi_volume_A3": 13.5, "Bader_charge_e": -1.02}, "top": "Its higher end, as no barrier was found between the two.", "top_over_its_two_ends_eV": {"r²SCAN": [0.21, 0.02]}, "top_over_the_lowest_form_eV": {"r²SCAN": 0.26}}, {"hop": 7, "between_forms": ["L", "B"], "atoms_that_move_A": [["O", 1.99], ["Ag", 1.12]], "O_at_the_top": {"height_A": 0.3, "neighbours_A": {"Ag": [2.18, 2.19, 2.27, 2.41]}, "next_atom_beyond_those_A": 2.75, "Voronoi_volume_A3": 14.6, "Bader_charge_e": -1.01}, "top_over_its_two_ends_eV": {"r²SCAN": [0.05, 0.3]}, "top_over_the_lowest_form_eV": {"r²SCAN": 0.3}}], "lowest_route_along_[001]": {"highest_hop": 5, "migration_barrier_eV": {"r²SCAN": 0.22, "PBEsol": 0.25, "RPBE": 0.17}}, "lowest_route_along_[1-20]": {"hops_in_a_repeat": 6, "repeat_A": {"[001]": 0.0, "[1-20]": 9.18}, "highest_hop": 7, "migration_barrier_eV": {"r²SCAN": 0.3, "PBEsol": 0.33, "RPBE": 0.21}}}], "result": {"in the perfect crystal": {"carried_in_r²SCAN_by": "O as an interstitial", "activation_energy_eV": {"r²SCAN": 0.47, "PBEsol": 0.47, "RPBE": 0.36}}, "along [001]": {"carried_in_r²SCAN_by": "O as an interstitial", "activation_energy_eV": {"r²SCAN": 0.22, "PBEsol": 0.25, "RPBE": 0.17}}, "along [1-20]": {"carried_in_r²SCAN_by": "O as an interstitial", "activation_energy_eV": {"r²SCAN": 0.3, "PBEsol": 0.33, "RPBE": 0.21}}, "segregation_energy_eV_negative_if_bound": {"r²SCAN": -0.57, "PBEsol": -0.8, "RPBE": -0.47}, "easiest_top_over_the_lowest_state_in_the_perfect_crystal_eV": {"r²SCAN": -0.35, "PBEsol": -0.54, "RPBE": -0.3}, "easiest_direction_less_the_perfect_crystal_eV": {"r²SCAN": -0.25, "PBEsol": -0.22, "RPBE": -0.19}, "agreement": "The methods agree on the sign. In r²SCAN, PBEsol and RPBE the activation energy is lower along the boundary. They span 0.06 eV, or 24% of the largest.", "with_the_segregation_energy_counted": {"about": "That difference plus the segregation energy is the change in the activation energy of the flux of O, while it's dilute and in equilibrium with the perfect crystal. A strongly bound one soon fills its sites, and then gains less.", "easiest_direction_less_the_perfect_crystal_eV": {"r²SCAN": -0.82, "PBEsol": -1.02, "RPBE": -0.66}, "agreement": "The methods agree on the sign. In r²SCAN, PBEsol and RPBE that flux has a lower activation energy along the boundary. They span 0.36 eV, or 35% of the largest."}, "log10_rates": {"about": "The common logarithm of (kT/h) exp(−E/kT), per second, with that activation energy as E. The prefactor is assumed, and entropies and correlation are left out, so it may be off by a few powers of ten.", "at_100_C": {"easiest direction": {"r²SCAN": 9.9, "PBEsol": 9.5, "RPBE": 10.6, "spread": 1.1}, "perfect crystal": {"r²SCAN": 6.5, "PBEsol": 6.5, "RPBE": 8.0, "spread": 1.5}}, "at_400_C": {"easiest direction": {"r²SCAN": 11.5, "PBEsol": 11.3, "RPBE": 11.9, "spread": 0.6}, "perfect crystal": {"r²SCAN": 9.6, "PBEsol": 9.6, "RPBE": 10.5, "spread": 0.9}}}}, "structures": {"of": "O as an interstitial, at the boundary, relaxed in r²SCAN", "cell_A": [[8.2101, 0.0, 0.0], [0.0, 9.1792, 0.0], [0.0, 0.0, 27.2499]], "boundary_at_z_A": 13.62, "symbols": "Ag Ag Ag Ag Ag Ag Ag Ag Ag Ag Ag Ag Ag Ag Ag Ag Ag Ag Ag Ag Ag Ag Ag Ag Ag Ag Ag Ag Ag Ag Ag Ag Ag Ag Ag Ag Ag Ag Ag Ag Ag Ag Ag Ag Ag Ag Ag Ag Ag Ag Ag Ag Ag Ag Ag Ag Ag Ag Ag Ag Ag Ag Ag Ag Ag Ag Ag Ag Ag Ag Ag Ag Ag Ag Ag Ag Ag Ag Ag Ag Ag Ag Ag Ag Ag Ag Ag Ag Ag Ag Ag Ag Ag Ag Ag Ag Ag Ag Ag Ag Ag Ag Ag Ag Ag Ag Ag Ag Ag Ag Ag Ag Ag Ag Ag Ag O", "lowest_form_A": [[0.47, 8.31, 0.43], [5.67, 8.31, 0.44], [3.07, 3.77, 0.56], [7.18, 5.92, 0.77], [3.08, 6.4, 1.29], [1.12, 1.72, 1.3], [5.04, 1.73, 1.3], [5.04, 6.32, 25.95], [1.12, 6.31, 25.95], [3.08, 1.81, 25.96], [7.18, 1.33, 26.48], [3.07, 8.36, 26.69], [5.67, 3.72, 26.81], [0.47, 3.72, 26.82], [3.08, 9.09, 2.2], [5.15, 4.59, 2.22], [1.0, 4.59, 2.23], [7.18, 0.14, 2.44], [0.96, 7.34, 3.07], [7.18, 2.82, 3.06], [5.17, 7.34, 3.08], [3.06, 2.74, 3.17], [7.17, 5.54, 3.99], [3.07, 5.53, 4.02], [1.06, 0.92, 4.09], [5.07, 0.93, 4.09], [5.12, 3.69, 4.95], [3.06, 8.25, 4.97], [1.0, 3.69, 4.96], [7.16, 8.25, 5.03], [1.0, 6.44, 5.85], [5.11, 6.44, 5.86], [7.17, 1.84, 5.86], [3.05, 1.85, 5.91], [3.06, 4.62, 6.77], [7.15, 4.61, 6.76], [1.01, 9.18, 6.82], [5.1, 9.18, 6.83], [5.12, 2.77, 7.68], [3.05, 7.36, 7.74], [0.98, 2.78, 7.72], [7.14, 7.35, 7.77], [0.99, 5.54, 8.57], [5.09, 5.54, 8.64], [7.16, 0.93, 8.63], [3.04, 0.94, 8.64], [3.08, 3.68, 9.49], [7.11, 3.71, 9.52], [5.1, 8.27, 9.61], [0.98, 8.26, 9.59], [5.13, 1.89, 10.42], [2.95, 6.47, 10.49], [0.96, 1.82, 10.5], [7.17, 6.41, 10.52], [1.0, 4.5, 11.17], [7.23, 0.04, 11.37], [3.0, 0.09, 11.34], [5.04, 4.67, 11.39], [3.07, 2.81, 12.28], [7.07, 2.94, 12.36], [4.8, 7.38, 12.38], [1.18, 7.9, 12.92], [5.17, 0.87, 13.01], [2.7, 5.41, 13.14], [8.09, 5.33, 13.48], [7.75, 0.9, 14.08], [2.67, 0.82, 14.11], [5.31, 5.35, 14.15], [1.14, 3.14, 14.57], [5.19, 2.75, 14.94], [7.15, 7.45, 15.03], [3.22, 7.38, 14.96], [5.16, 0.07, 15.81], [3.16, 4.6, 15.85], [7.23, 4.52, 15.98], [1.08, 9.04, 16.06], [7.28, 1.8, 16.74], [1.07, 6.34, 16.7], [3.07, 1.84, 16.73], [5.18, 6.42, 16.81], [1.09, 3.62, 17.66], [5.15, 3.62, 17.7], [7.18, 8.23, 17.74], [3.16, 8.23, 17.73], [3.1, 5.48, 18.6], [5.16, 0.91, 18.61], [7.23, 5.48, 18.65], [1.07, 0.9, 18.68], [7.22, 2.72, 19.5], [3.11, 2.72, 19.53], [1.06, 7.32, 19.51], [5.17, 7.32, 19.57], [5.15, 4.56, 20.43], [1.07, 4.56, 20.43], [7.2, -0.01, 20.47], [3.12, -0.01, 20.48], [3.09, 6.41, 21.33], [5.16, 1.82, 21.39], [7.22, 6.41, 21.4], [1.05, 1.83, 21.4], [7.2, 3.64, 22.22], [3.1, 3.63, 22.29], [1.03, 8.26, 22.28], [5.16, 8.26, 22.3], [5.1, 5.5, 23.16], [1.09, 5.49, 23.16], [3.09, 0.92, 23.23], [7.2, 0.93, 23.25], [3.08, 7.32, 24.08], [5.2, 2.73, 24.18], [7.2, 7.4, 24.19], [0.98, 2.73, 24.19], [7.19, 4.72, 24.81], [1.0, 9.18, 25.02], [5.16, 9.17, 25.03], [3.09, 4.5, 25.05], [7.12, 7.27, 12.69]], "top_of_the_easiest_route_A": [[0.47, 8.31, 0.43], [5.67, 8.31, 0.44], [3.07, 3.77, 0.56], [7.18, 5.92, 0.77], [3.08, 6.4, 1.29], [1.12, 1.72, 1.3], [5.04, 1.73, 1.3], [5.04, 6.32, 25.95], [1.12, 6.31, 25.95], [3.08, 1.81, 25.96], [7.18, 1.33, 26.48], [3.07, 8.36, 26.69], [5.67, 3.72, 26.81], [0.47, 3.72, 26.82], [3.09, 9.09, 2.19], [5.16, 4.58, 2.22], [1.01, 4.59, 2.23], [7.19, 0.14, 2.43], [0.98, 7.32, 3.06], [7.2, 2.82, 3.05], [5.2, 7.32, 3.07], [3.09, 2.74, 3.17], [7.2, 5.52, 4.0], [3.1, 5.51, 4.03], [1.1, 0.92, 4.07], [5.1, 0.92, 4.07], [5.16, 3.68, 4.96], [3.1, 8.23, 4.93], [1.04, 3.68, 4.97], [7.21, 8.24, 5.01], [1.05, 6.42, 5.85], [5.17, 6.42, 5.86], [7.21, 1.84, 5.83], [3.11, 1.84, 5.91], [3.12, 4.58, 6.8], [7.22, 4.58, 6.8], [1.08, 9.18, 6.78], [5.15, 9.18, 6.78], [5.18, 2.75, 7.74], [3.12, 7.33, 7.67], [1.06, 2.75, 7.73], [7.23, 7.34, 7.72], [1.08, 5.48, 8.61], [5.18, 5.5, 8.62], [7.23, 0.94, 8.54], [3.11, 0.94, 8.66], [3.12, 3.64, 9.58], [7.25, 3.62, 9.59], [5.13, 8.27, 9.48], [1.12, 8.25, 9.49], [5.23, 1.84, 10.54], [3.12, 6.43, 10.4], [1.02, 1.86, 10.59], [7.29, 6.35, 10.44], [1.07, 4.59, 11.4], [7.25, -0.09, 11.11], [3.08, 0.1, 11.34], [5.21, 4.57, 11.33], [3.18, 2.82, 12.37], [7.21, 3.16, 12.76], [5.38, 7.3, 12.13], [1.06, 7.41, 12.28], [5.67, 0.77, 13.19], [3.16, 5.49, 13.06], [8.75, 5.41, 14.08], [8.61, 0.77, 13.27], [3.0, 0.88, 14.26], [5.75, 5.35, 14.01], [1.05, 2.82, 14.95], [5.05, 2.81, 14.91], [7.19, 7.75, 14.55], [2.85, 7.32, 15.09], [5.11, -0.0, 15.9], [3.05, 4.62, 15.8], [7.17, 4.45, 16.09], [0.94, 9.21, 15.96], [7.12, 1.78, 16.74], [0.9, 6.41, 16.78], [3.05, 1.86, 16.84], [5.16, 6.42, 16.65], [1.03, 3.65, 17.75], [5.06, 3.67, 17.72], [7.12, 8.22, 17.67], [3.05, 8.25, 17.73], [3.05, 5.52, 18.57], [5.1, 0.9, 18.64], [7.14, 5.51, 18.69], [0.98, 0.91, 18.66], [7.15, 2.74, 19.51], [3.05, 2.74, 19.57], [0.98, 7.34, 19.53], [5.1, 7.33, 19.52], [5.08, 4.58, 20.45], [1.02, 4.58, 20.45], [7.15, -0.01, 20.46], [3.05, -0.0, 20.47], [3.05, 6.43, 21.33], [5.11, 1.83, 21.4], [7.16, 6.42, 21.42], [0.99, 1.83, 21.4], [7.16, 3.65, 22.23], [3.05, 3.64, 22.32], [0.99, 8.26, 22.28], [5.12, 8.26, 22.29], [5.06, 5.5, 23.17], [1.06, 5.51, 23.17], [3.06, 0.92, 23.23], [7.17, 0.93, 23.25], [3.06, 7.32, 24.08], [5.18, 2.74, 24.18], [7.17, 7.41, 24.2], [0.95, 2.73, 24.19], [7.18, 4.72, 24.81], [0.99, 9.17, 25.02], [5.15, 9.18, 25.02], [3.07, 4.5, 25.06], [11.86, 8.16, 13.2]]}, "run_times": ["search for forms and paths on the learned potential PET-MAD, 18 runs (108 to 117 atoms): 3 to 402 s each on 8 vCPUs (AMD EPYC, Intel Xeon).", "search for forms and paths on the learned potential PET-MAD (117 atoms): 5,622 s on 16 vCPUs (AMD EPYC).", "r²SCAN relaxations of forms, paths and saddles in the DFT code, 67 runs (116 to 117 atoms): 114 to 3,613 s each on 16 vCPUs (AMD EPYC, AMD EPYC 9755, Intel Xeon, Intel Xeon 6975P-C, Intel Xeon Platinum 8375C, Intel Xeon Platinum 8488C).", "r²SCAN single point, with a search for lower electronic states, in the DFT code, 24 runs (108 to 117 atoms): 42 to 59 s each on one H100.", "PBEsol stresses of the perfect crystal, for its lattice, in the DFT code (1 atoms): 7 s on 16 vCPUs (AMD EPYC).", "PBEsol single point, with a search for lower electronic states, in the DFT code, 10 runs (108 to 117 atoms): 24 to 29 s each on one H100.", "RPBE stresses of the perfect crystal, for its lattice, in the DFT code (1 atoms): 5 s on 16 vCPUs (AMD EPYC).", "RPBE single point, with a search for lower electronic states, in the DFT code, 10 runs (108 to 117 atoms): 18 to 38 s each on one H100.", "r²SCAN single point, with a search for lower electronic states, in the DFT code, 2 runs (108 to 116 atoms): 299 to 1,120 s each on 16 vCPUs (Intel Xeon 6975P-C).", "PBEsol single point, with a search for lower electronic states, in the DFT code, 2 runs (108 to 116 atoms): 161 to 776 s each on 16 vCPUs (AMD EPYC 9755, Intel Xeon Platinum 8488C).", "RPBE single point, with a search for lower electronic states, in the DFT code, 2 runs (108 to 116 atoms): 190 to 633 s each on 16 vCPUs (AMD EPYC 9755).", "r²SCAN relaxations of forms, paths and saddles in the DFT code, 4 runs (108 to 109 atoms): 285 to 956 s each on 8 vCPUs (Intel Xeon)."]}